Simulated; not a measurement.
{"formula": "ScNbNi4Al2", "space_group": "P4/mmm", "property": "Bader charges", "method": {"name": "r²SCAN, with Bader's analysis of the density", "program": "our DFT code", "known_error": "In our tests on over 100 crystals, our DFT code's and VASP's mean charges of an element differed by 0.01 e in the median, and by about 0.3 e at most, in perchlorates, where our DFT code's match a calculation with all the electrons."}, "notes": ["Sites are numbered by element in the order of the structure's list, and are given only where an element's atoms differ by 0.05 e or more.", "A Bader charge is not an oxidation state: in a salt it's usually smaller, and in an alloy it also counts how the atoms share the space.", "Our own script averages the atoms' charges, and gives any maximum of the density on a bond between two like atoms of a non-metal or metalloid to those atoms.", "Electrons between the atoms, as in an electride, count as an atom's unless the density has a maximum there."], "structure": {"cell": {"a": 4.242, "c": 5.965}, "sites": [["Sc", "1a", 0, 0, 0], ["Nb", "1d", 0.5, 0.5, 0.5], ["Ni", "4i", 0, 0.5, 0.2662], ["Al", "1b", 0, 0, 0.5], ["Al", "1c", 0.5, 0.5, 0]], "relaxed_in": "r²SCAN", "starting_structure": "a guess, made by putting other elements into another crystal's structure, and relaxing or resizing it with learned potentials"}, "values": {"mean_charges_e": {"Sc": 1.53, "Nb": 1.14, "Ni": -1.32, "Al": 1.31}, "charges_of_unlike_sites_e": {"Al1": 1.63, "Al2": 0.98}, "mean_basin_volumes_Å3": {"Sc": 9.9, "Nb": 13.1, "Ni": 16.7, "Al": 8.8}}, "ground_state": {"method": "r²SCAN", "program": "our DFT code", "energy_above_hull_meV_per_atom": 0, "magnetic_order": "none"}, "run_times": {"this_property": ["Our DFT code, r²SCAN single point with Bader charges (8 atoms, 810 k-points): 29 s on 4 vCPUs (AMD EPYC)."]}}